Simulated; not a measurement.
{"property": "local vibrational modes of a defect", "host": "monoclinic HfO₂", "formula": "HfO2", "defect": "S on a site of O paired with an interstitial H", "symbol": "S_O–H_i", "charge": "+3", "space_group_of_the_host": "P2_1/c", "series": ["Local modes of an interstitial H paired with another defect, in monoclinic HfO₂", "Local modes of S_O–H_i in monoclinic HfO₂, by charge", "Local modes of S_O–H_i(+3) across hosts"], "method": "Every value is calculated by DFT, and not measured, in the plane-wave PAW program VASP 6.6.1, and is in the meta-GGA r²SCAN unless it's under another method's name. The cell has 96 sites, on the lattice of r²SCAN in our DFT code, with one mean-value k-point, a cutoff of 500 eV and the PAW files H_GW, Hf_sv_GW, O_GW_new and S_GW. Its charge has a uniform background, and its forces no correction for that. Each run began with a rough one in PBEsol, from neutral atoms, whose mismatch in charge can set off a BRMIX warning there. The form and spin that it starts from were the lowest at this charge in HSE06, in a search of many sites, shapes and spins in our DFT code, on an earlier build, in which this charge is stable for some Fermi levels. That leaves out states whose carrier spreads into the host's bands. Such a search misses a lower form in about 4% of cases. r²SCAN relaxed that start, and moved each light atom (H#2 and S#1) by ±0.02 Å along three axes. The other force constants began as the perfect supercell's in r²SCAN, with guessed springs for new bonds. Those that a local mode needs were then calculated, by further moves along it, until at least 95% of it lay along calculated moves. That analysis is by our own code. To compare methods, the screened hybrid HSE06 and the GGAs PBEsol and RPBE were each set to relax the defect in that cell, and to move it there along the highest of those modes, up to three (only the highest of a degenerate set), allowing for a small change in their shape. All keep that one lattice. Each method's own would change its values. A stretch's anharmonic levels solve Schrödinger's equation on r²SCAN's curve along that mode alone. That leaves out its coupling to bends, rotation and the neighbours' own motion, which matters most for H between two atoms or in a strong hydrogen bond. There is no dispersion term, spin–orbit coupling, temperature or zero-point expansion of the lattice.", "lab_check": "For modes of H, r²SCAN passed a check against 43 measured lines, mostly stretches, in Si, Ge, III–V and II–VI compounds and oxides. Taking the anharmonic fundamental where one is given, it was 3.3% off on average and 12% at worst, and its changes between defects in one host were 15% off, with the right sign in all 61 that were over 3%. Ten of those stretches have only a harmonic value, which was 5% too high on average. With the same anharmonic shifts, HSE06 was about 4% off (mostly too high), PBEsol 6% (mostly too low) and RPBE 3%. For modes of heavier atoms, r²SCAN passed a check against 45 measured lines in semiconductors, with none in an oxide. It found no mode for one. Its harmonic values of the rest were 2.0% off on average and 9% at worst, and its changes between defects in one host were 8% off, with the right sign in 269 of the 270 that were over 3%. HSE06 was about 2% off, and PBEsol and RPBE 3 to 4% too low. Over both H and heavier atoms, 45 isotope shifts were 4.6% off. Most of the measured lines were read in abstracts, reviews and tables, and no mode in a gap of the host's bands was among them.", "known_error": "In 95 defects in oxides, nitrides and other crystals with wide gaps, a cell of about twice this size changed local modes by 0.5% on average and 2.6% at most, but for one that relaxed otherwise. A 2×2×2 k-mesh changed those of about 120 defects by 0.2% on average and 3% at most. Harder PAW files at 950 eV changed 115 defects' modes by 0.5% on average and 7% at most. Moving every atom changed three defects' by at most 0.2%. A mode near a band's edge can count as local in one cell and not in another, and one can be missed if it's weakly localised, above all in a gap, or if it lies mostly on a displaced neighbour. Under 1,000 cm⁻¹ HSE06's values, which come from its forces, are now and then rough. ", "definitions": "A local mode here lies outside the perfect crystal's phonon bands (over 1% above their top, or in a gap and 2.5% clear of them), and has at least 30% of its kinetic energy on the light atoms and their neighbours. The defect's other atoms may have modes of their own, which are given apart, and only where they were calculated and lie over 2% above the bands. The point group is that of the atoms within about 3 Å of the defect, to 0.05 Å. Modes that it makes degenerate are given as one, at their mean, since the cell's shape and its k-points can split them, and can lower the point group too. Wavenumbers are harmonic unless they're called anharmonic, and are for each element's commonest isotope. Whether a mode shows in infrared absorption or Raman scattering isn't calculated. A light atom's force constants and own wavenumbers are with every other atom held, along its three principal axes, and aren't lines of a spectrum. Its quartiles are those of the wavenumbers among which its kinetic energy along that axis is shared once all atoms move. Inside the host's bands these are rough, since they rest mostly on the perfect crystal's force constants, and are no sharp lines. A small v is a vacancy.", "notes": ["In the run with a net spin of 2 μB the energy stopped changing before the density was self-consistent, so that energy is rough."], "structure_in_r²SCAN": {"shape": "One S lies between the sites, with 1 O at 1.70 Å and 3 Hf at 2.50 to 2.69 Å. One H lies between the sites, with 1 O at 0.98 Å. A 3-fold site of O is empty, 1.26 Å from the S and 3.81 Å from the H. Those two atoms are 3.55 Å apart.", "point_group": "C1", "atoms_Å": {"S#1": "0.000 0.000 0.000", "H#2": "1.228 -3.212 -0.860", "O#3": "0.925 -2.420 -0.376", "O#4": "-0.087 1.110 1.281", "Hf#5": "-1.123 -3.294 -0.457", "Hf#6": "-1.157 2.160 -0.473", "Hf#7": "2.244 -0.643 -0.917", "Hf#8": "-1.522 -0.325 2.198", "O#9": "0.163 -4.748 -1.163"}, "largest_force_left_eV/Å": 0.007}, "electrons_in_r²SCAN": {"net_spin_μB": 0, "least_gap_within_one_spin_at_the_k_point_eV": 3.59, "energies_of_other_net_spins_above_it_unrelaxed_eV": {"2 μB": 3.19}}, "top_of_the_host's_phonon_bands_in_r²SCAN": "820 cm⁻¹, from the force constants of a perfect cell of 144 sites. Those lack the long-range field of the longest longitudinal optical waves, which may lie higher, or in a gap. Without that field a gap among the optical bands can also close, and a mode in it then isn't listed.", "local_modes": [{"r²SCAN_wavenumber_cm⁻¹": 3511, "degeneracy": 1, "lies": "328% above the host's phonon bands", "motion": "It mainly stretches O#3–H#2.", "shares_of_its_kinetic_energy": {"H#2": 0.94, "O#3": 0.06}, "moves_for_a_longest_of_1": {"H#2": "0.35 -0.79 -0.50", "O#3": "-0.02 0.05 0.03"}, "changes_of_bonds_with_those_moves": {"H#2–O#3": 1.06, "H#2–Hf#5": 0.4}, "isotopes_in_r²SCAN": [{"change": "D in place of H at H#2", "wavenumber_cm⁻¹": 2552, "shift_cm⁻¹": -958.9, "ratio_of_H's_to_D's": 1.376}, {"change": "¹⁸O in place of ¹⁶O at O#3", "wavenumber_cm⁻¹": 3500, "shift_cm⁻¹": -10.8}], "anharmonic_in_r²SCAN": {"fundamental_cm⁻¹": 3316, "change_from_the_harmonic_%": -5.6, "first_overtone_cm⁻¹": 6426, "fundamental_with_D_cm⁻¹": 2450, "ratio_of_H's_to_D's": 1.353, "change_in_O#3–H#2_in_Å_and_energy_in_eV": ["-0.256 2.895", "-0.128 0.490", "0.000 0.000", "0.128 0.261", "0.256 0.786", "0.384 1.347", "0.512 1.850"], "notes": ["Of the terms that are left out, the neighbours' giving way to its mean pull would by itself lower it by roughly 2%."]}, "by_method_cm⁻¹": {"r²SCAN": 3511, "HSE06": 3579, "PBEsol": 3260, "RPBE": 3433}, "methods'_range_as_%_of_their_mean": 9.3}, {"r²SCAN_wavenumber_cm⁻¹": 928, "degeneracy": 1, "lies": "13% above the host's phonon bands", "motion": "H#2 moves across its bond to O#3: a bend, or wag.", "shares_of_its_kinetic_energy": {"H#2": 0.88, "O#3": 0.06}, "moves_for_a_longest_of_1": {"H#2": "0.81 0.51 -0.28", "O#3": "-0.04 -0.05 0.01"}, "changes_of_bonds_with_those_moves": {"H#2–Hf#5": 0.87}, "isotopes_in_r²SCAN": [{"change": "D in place of H at H#2", "no_value": "It then mixes with other modes, or no longer counts as local."}, {"change": "¹⁸O in place of ¹⁶O at O#3", "wavenumber_cm⁻¹": 926, "shift_cm⁻¹": -2.9}], "by_method_cm⁻¹": {"r²SCAN": 928, "HSE06": 953, "PBEsol": 897, "RPBE": 888}, "methods'_range_as_%_of_their_mean": 7.1}], "light_atoms_in_r²SCAN": [{"atom": "H#2", "neighbours_Å": {"O#3": 0.977, "Hf#5": 2.387}, "angle_between_them_°": 69, "nearest_N_O_or_F_that_it_faces": "O#9, at 1.89 Å from it and 2.57 Å from O#3, with an angle of 124° at the H", "principal_axes": [{"axis": "-0.35 0.79 0.50", "force_constant_eV/Å²": 43.2, "own_wavenumber_cm⁻¹": 3414, "quartiles_cm⁻¹": [3510, 3510, 3510]}, {"axis": "0.82 0.52 -0.25", "force_constant_eV/Å²": 2.96, "own_wavenumber_cm⁻¹": 894, "quartiles_cm⁻¹": [930, 930, 930]}, {"axis": "0.45 -0.33 0.83", "force_constant_eV/Å²": 2.22, "own_wavenumber_cm⁻¹": 775, "quartiles_cm⁻¹": [790, 820, 820]}], "harmonic_zero_point_energy_saved_by_D_meV": 90}, {"atom": "S#1", "neighbours_Å": {"O#4": 1.697, "Hf#6": 2.496, "Hf#7": 2.508, "Hf#8": 2.693}, "principal_axes": [{"axis": "-0.44 0.68 0.58", "force_constant_eV/Å²": 27.0, "own_wavenumber_cm⁻¹": 479, "quartiles_cm⁻¹": [240, 420, 590]}, {"axis": "0.90 0.32 0.30", "force_constant_eV/Å²": 14.5, "own_wavenumber_cm⁻¹": 351, "quartiles_cm⁻¹": [230, 310, 400]}, {"axis": "-0.02 -0.66 0.76", "force_constant_eV/Å²": 9.88, "own_wavenumber_cm⁻¹": 290, "quartiles_cm⁻¹": [230, 280, 310]}]}], "bonds_by_method_Å": {"H#2–O#3": {"r²SCAN": 0.977, "HSE06": 0.973, "PBEsol": 0.998, "RPBE": 0.983}, "H#2···O#9": {"r²SCAN": 1.894, "HSE06": 1.878, "PBEsol": 1.83, "RPBE": 1.915}, "S#1–O#4": {"r²SCAN": 1.697, "HSE06": 1.679, "PBEsol": 1.704, "RPBE": 1.718}}, "host_crystal": {"primitive_cell_Å": ["5.1136 0.0000 -0.0068", "0.0000 5.1816 0.0000", "-0.8647 0.0000 5.2237"], "supercell_matrices": {"96 sites": [[0, 0, -2], [2, 0, 1], [-1, -2, 0]]}}, "run_times": ["r²SCAN relaxation, force constants and local modes, in VASP, in the small cell (97 atoms): 3,310 s on 32 vCPUs (Intel Xeon).", "HSE06 relaxation and displacements, in VASP, in the small cell (97 atoms): 4,843 s on 32 vCPUs (AMD EPYC).", "PBEsol relaxation and displacements, in VASP, in the small cell (97 atoms): 986 s on 16 vCPUs (AMD EPYC).", "RPBE relaxation and displacements, in VASP, in the small cell (97 atoms): 1,041 s on 16 vCPUs (AMD EPYC).", "r²SCAN single point at another spin, in VASP, in the small cell (97 atoms): 265 s on 32 vCPUs (AMD EPYC)."]}